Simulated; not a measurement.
{"formula": "Ba4Pt9In13", "space_group": "P-6m2", "property": "orbital make-up of the electronic states", "method": {"name": "r²SCAN, with Löwdin's projections of the states", "program": "our DFT code", "known_error": "In our tests on 61 crystals, our DFT code and VASP agreed within 0.05 eV on a centre and 1 point on a share nine times in ten, but another choice of orbitals often changes a share by 10 to 60% of itself, and typically moves a centre by 0.1 eV, or by 0.3 for an early metal's d and 0.7 for a metal's p."}, "notes": ["Our DFT code projects the states on free atoms' orbitals, made orthogonal by Löwdin's method, and our own script averages over energy, so counts and shares are approximate.", "A shell's centre is the mean energy of the middle 80% of its filled states, over all its element's atoms, and its marks are the means around their 10% and 90% points. Its count includes its share of the bonds, so a formally empty shell has one too.", "Energies are from the Fermi level, and states are counted down to −12 eV, or −17 for Ba 5p, In 5s and In 5p. A shell may have gaps between its marks, so its centre is a mean and needn't be a level. Weight in a distant band can pull a mark far out, and the centre too.", "Densities of states are of both spins, and are converged to about 5%, except beside narrow peaks and in dips. Those at the Fermi level are averaged over about 0.1 eV, so beside a steep edge they take in its tail.", "The rest of the states lies in shells that aren't named, such as most elements' outer s, or in no orbital, as between the atoms. Most metals' empty p shells aren't projected on, so their neighbours' counts and shares take in part of that weight.", "The empty d shell of Ba is projected on for the shares, and not for the counts.", "The d shell of Ba is wide enough to take in part of the neighbours' states, so its weight at the Fermi level can be too high.", "These states are calculated without spin–orbit coupling, which would split Ba 5p, In 5p and Pt 5d."], "values": {"filled_shells": {"Ba 5p": {"electrons_per_atom": 5.9, "centre_eV": -13.48, "lower_mark_eV": -13.6, "upper_mark_eV": -12.7}, "Pt 5d": {"electrons_per_atom": 9.1, "centre_eV": -3.12, "lower_mark_eV": -4.5, "upper_mark_eV": -1.9}, "In 5s": {"electrons_per_atom": 1.2, "centre_eV": -5.66, "lower_mark_eV": -8.5, "upper_mark_eV": -1.3}, "In 5p": {"electrons_per_atom": 2.1, "centre_eV": -3.27, "lower_mark_eV": -7.8, "upper_mark_eV": -0.4}}, "states_at_the_fermi_level_per_eV_per_atom": 0.43, "mean_states_per_eV_per_atom_in_ranges_from_the_fermi_level": {"−1.5 to 0 eV": 0.43, "−0.3 to 0 eV": 0.44, "0 to 0.3 eV": 0.43, "0 to 1.5 eV": 0.4}, "shares_at_the_fermi_level_percent": {"In 5p": 48, "Pt 5d": 18, "Ba 5d": 17, "In 5s": 7, "the rest": 9}, "states_at_the_fermi_level_per_eV_per_atom_of_its_element": {"Ba 5d": 0.49, "Pt 5d": 0.23, "In 5s": 0.063, "In 5p": 0.42}}, "structure": {"cell": {"a": 12.488, "c": 4.522}, "sites": [["Ba", "1a", 0, 0, 0], ["Ba", "3k", 0.4625, 0.5375, 0.5], ["Pt", "3j", 0.208, 0.792, 0], ["Pt", "3j", 0.5894, 0.4106, 0], ["Pt", "3k", 0.8732, 0.1268, 0.5], ["In", "1c", "1/3", "2/3", 0], ["In", "3k", 0.1334, 0.8666, 0.5], ["In", "3k", 0.7482, 0.2518, 0.5], ["In", "6l", 0.3297, 0.0441, 0]], "relaxed_in": "r²SCAN", "starting_structure": "a guess, made by putting other elements into another crystal's structure, and relaxing or resizing it with learned potentials"}, "ground_state": {"method": "r²SCAN", "program": "our DFT code", "energy_above_hull_meV_per_atom": 0, "magnetic_order": "none"}, "notes_on_the_results": {"notes": ["Within 1.5 eV of the Fermi level the density of states, per eV and atom and averaged over about 0.1 eV, is highest (0.50) at −0.40 eV. Within 1.5 eV of the Fermi level it is lowest (0.31) at the upper end of that range."]}, "run_times": {"this_property": ["Our DFT code, r²SCAN single point with density of states, 2 runs (26 atoms, 128 k-points, 540-point k-mesh for the density of states): 3.5 to 4.4 min each on 16 vCPUs (Intel Xeon).", "Of these, the runs added for the analysis of the shells (methods run: r²SCAN) used 55 vCPU-minutes.", "Of these, the runs added for the analysis of the Fermi level (methods run: r²SCAN) used 70 vCPU-minutes.", "A calculation may also rest on runs that weren't added for it."]}}